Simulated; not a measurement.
{"series": "Wet etching by F⁻, with 1 further water molecule: MH–H with two M′H₃ groups", "what_changes": "the elements M and M′", "about": "These values are gathered from the members' own records, and the series may have further members that aren't given here. A pair of members is compared in the methods that have both. The methods disagree on it if two put it in opposite orders, each by more than any stated margin, and it's otherwise too close to tell if one is within that margin. Signs are counted likewise. A percentage is null where the mean size is within the margin. Agreement between methods doesn't show that they're right.", "quantities": [{"quantity": "the free-energy barrier at 25 °C, in kJ/mol, as the largest rise from the separate reactants, their complex or an intermediate", "methods_and_checks": ["Each cluster is a free molecule, whose name gives the bond that breaks after a dash, or as atoms 1 and 2 of its SMILES, and one step's rate isn't a film's etch rate. The functionals' values are def2-TZVPD single points by PySCF 2.15.1, in SMD water unless another continuum is named, on B3LYP-D4's structures, which a learned potential proposed, and with B3LYP-D4's vibrations. Any CCSD(T) is Psi4 1.11's DLPNO, with MP2's correction to the basis limit and ωB97M-V's solvation. The separate reactants are the cluster alone, and the etchant with its waters, each at 1 mol/L but for water, which is pure. Every method's barrier is along the path whose top is the lowest found by ωB97M-V, though it may start from a minimum beside that path, and every method's highest free energy is on that same path, which needn't be the lowest by the other methods. These calculations missed their check against measurements. ωB97M-V's barriers are 13 kJ/mol (17%) off on average for molecules in water, and order 49 of 53 clearly different pairs rightly, but its differences are about as far off as the measured ones are large. Against films' etch rates it's 27 kJ/mol (30%) off for Si, Ge and their compounds, and 44 (54%) too low for metals' oxides. It orders only 24 of 35 clear pairs of films rightly, and wrongly makes nitride faster than silica in dilute HF, and Ge slower than Si in H₂O₂.", "The continuum alone hydrates a small ion too weakly, so with few waters the separate reactants lie too high, by tens of kJ/mol where there are none, and the levels above them are too low. The barrier can still be much higher, with so little water to carry a proton or hydrate the group that leaves."], "members": [{"member": "SiH(SiH₃)₂–H", "note": "Associative.", "ωB97M-V": 72.1, "PBE0-D3(BJ)": 78.4, "r²SCAN-D4": 66.1, "LC-ωPBE-D3(BJ)": 83.2, "CCSD(T)": 78.0, "ωB97M-V in C-PCM": 88.8}, {"member": "GeH(GeH₃)₂–H", "note": "Direct.", "ωB97M-V": 149.4, "PBE0-D3(BJ)": 148.8, "r²SCAN-D4": 135.8, "LC-ωPBE-D3(BJ)": 159.0, "ωB97M-V in C-PCM": 162.4}], "agreement": {"margin": 4.0, "all methods": {"on_each_member's_sign": {"agree": 2, "disagree": 0}, "on_each_pair's_order": {"agree": 1, "disagree": 0}}, "PBE0-D3(BJ) against ωB97M-V": {"on_each_member's_sign": {"agree": 2, "disagree": 0}, "on_each_pair's_order": {"agree": 1, "disagree": 0}, "mean_difference": 2.85, "mean_absolute_difference_as_percent_of_the_mean_size": 3.1, "mean_absolute_difference_in_changes_between_members_as_percent_of_their_mean_size": 8.9}, "r²SCAN-D4 against ωB97M-V": {"on_each_member's_sign": {"agree": 2, "disagree": 0}, "on_each_pair's_order": {"agree": 1, "disagree": 0}, "mean_difference": -9.8, "mean_absolute_difference_as_percent_of_the_mean_size": 8.8, "mean_absolute_difference_in_changes_between_members_as_percent_of_their_mean_size": 9.8}, "LC-ωPBE-D3(BJ) against ωB97M-V": {"on_each_member's_sign": {"agree": 2, "disagree": 0}, "on_each_pair's_order": {"agree": 1, "disagree": 0}, "mean_difference": 10.4, "mean_absolute_difference_as_percent_of_the_mean_size": 9.3, "mean_absolute_difference_in_changes_between_members_as_percent_of_their_mean_size": 1.9}, "ωB97M-V in C-PCM against ωB97M-V": {"on_each_member's_sign": {"agree": 2, "disagree": 0}, "on_each_pair's_order": {"agree": 1, "disagree": 0}, "mean_difference": 14.9, "mean_absolute_difference_as_percent_of_the_mean_size": 13.4, "mean_absolute_difference_in_changes_between_members_as_percent_of_their_mean_size": 4.8}}}, {"quantity": "the path's highest free energy above the separate reactants at 25 °C, in kJ/mol", "methods_and_checks": ["Each cluster is a free molecule, whose name gives the bond that breaks after a dash, or as atoms 1 and 2 of its SMILES, and one step's rate isn't a film's etch rate. The functionals' values are def2-TZVPD single points by PySCF 2.15.1, in SMD water unless another continuum is named, on B3LYP-D4's structures, which a learned potential proposed, and with B3LYP-D4's vibrations. Any CCSD(T) is Psi4 1.11's DLPNO, with MP2's correction to the basis limit and ωB97M-V's solvation. The separate reactants are the cluster alone, and the etchant with its waters, each at 1 mol/L but for water, which is pure. Every method's barrier is along the path whose top is the lowest found by ωB97M-V, though it may start from a minimum beside that path, and every method's highest free energy is on that same path, which needn't be the lowest by the other methods. These calculations missed their check against measurements. ωB97M-V's barriers are 13 kJ/mol (17%) off on average for molecules in water, and order 49 of 53 clearly different pairs rightly, but its differences are about as far off as the measured ones are large. Against films' etch rates it's 27 kJ/mol (30%) off for Si, Ge and their compounds, and 44 (54%) too low for metals' oxides. It orders only 24 of 35 clear pairs of films rightly, and wrongly makes nitride faster than silica in dilute HF, and Ge slower than Si in H₂O₂.", "The continuum alone hydrates a small ion too weakly, so with few waters the separate reactants lie too high, by tens of kJ/mol where there are none, and the levels above them are too low. The barrier can still be much higher, with so little water to carry a proton or hydrate the group that leaves."], "members": [{"member": "SiH(SiH₃)₂–H", "ωB97M-V": 72.1, "PBE0-D3(BJ)": 78.4, "r²SCAN-D4": 66.1, "LC-ωPBE-D3(BJ)": 83.2, "CCSD(T)": 78.0, "ωB97M-V in C-PCM": 88.8}, {"member": "GeH(GeH₃)₂–H", "ωB97M-V": 149.4, "PBE0-D3(BJ)": 148.8, "r²SCAN-D4": 135.8, "LC-ωPBE-D3(BJ)": 159.0, "ωB97M-V in C-PCM": 162.4}], "agreement": {"margin": 4.0, "all methods": {"on_each_member's_sign": {"agree": 2, "disagree": 0}, "on_each_pair's_order": {"agree": 1, "disagree": 0}}, "PBE0-D3(BJ) against ωB97M-V": {"on_each_member's_sign": {"agree": 2, "disagree": 0}, "on_each_pair's_order": {"agree": 1, "disagree": 0}, "mean_difference": 2.85, "mean_absolute_difference_as_percent_of_the_mean_size": 3.1, "mean_absolute_difference_in_changes_between_members_as_percent_of_their_mean_size": 8.9}, "r²SCAN-D4 against ωB97M-V": {"on_each_member's_sign": {"agree": 2, "disagree": 0}, "on_each_pair's_order": {"agree": 1, "disagree": 0}, "mean_difference": -9.8, "mean_absolute_difference_as_percent_of_the_mean_size": 8.8, "mean_absolute_difference_in_changes_between_members_as_percent_of_their_mean_size": 9.8}, "LC-ωPBE-D3(BJ) against ωB97M-V": {"on_each_member's_sign": {"agree": 2, "disagree": 0}, "on_each_pair's_order": {"agree": 1, "disagree": 0}, "mean_difference": 10.4, "mean_absolute_difference_as_percent_of_the_mean_size": 9.3, "mean_absolute_difference_in_changes_between_members_as_percent_of_their_mean_size": 1.9}, "ωB97M-V in C-PCM against ωB97M-V": {"on_each_member's_sign": {"agree": 2, "disagree": 0}, "on_each_pair's_order": {"agree": 1, "disagree": 0}, "mean_difference": 14.9, "mean_absolute_difference_as_percent_of_the_mean_size": 13.4, "mean_absolute_difference_in_changes_between_members_as_percent_of_their_mean_size": 4.8}}}]}